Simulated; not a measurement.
{"material": "P6₃/m Si₃N₄(11-20) on F-43m InAs(110)", "family": "junctions of semiconductors and insulators", "design": {"substrate": "InAs", "film": "Si3N4", "fit": 1}, "method": "One abrupt interface between two stoichiometric slabs in vacuum, at 0 K, with the film strained to the substrate. Indices are on the axes of each space group's standard setting. Each crystal was relaxed beforehand in r²SCAN+rVV10 in VASP. The learned potential PET-MAD ranked its faces and endings, and with D3 chose the arrangement, and but for magnetic metals and some other magnets set the film's thinning and inner displacements and each slab's far face, which DFT holds as they are. r²SCAN+rVV10 in our DFT code (PAW, 480 eV, dipole correction) relaxed up to 6 Å on each side of the interface, and the same atoms of each slab alone, for up to three pairs of endings. The values are those of the pair with the highest work of separation less the cost of its two cuts, which is the potential's less what the bare slabs gain in DFT. Band edges are those of the unstrained bulk crystals in HSE06, plus any spin–orbit shift from r²SCAN in VASP, lined up by the atoms' potentials in each slab's middle, and followed to the interface along any field there.", "check_against_measurements": {"summary": "The valence offsets were compared with published measurements on 103 pairs, whatever face was measured, and the conduction offsets on 40, many of them derived from measured gaps. They were 0.91 and 0.93 eV off (root mean square). Half of the valence offsets were within 0.38 eV, but 19 missed by over 1 eV, and the worst by 3.9 eV. Sorted afterwards, those with a face that is said to be made neutral by a partly filled plane, or with a warning of a field, did no better than predicting no change, and those with a gap of over 6 eV were about 1.2 eV off. The work and the dipole are unchecked. About a fifth of the library was added after this comparison: most of its magnets, ordered alloys and semimetals, every crystal of over 24 atoms, and those with Pr, Nd or a noble gas.", "properties": {"valence offset": {"bar": "missed, with a mean error in a change of 0.92 eV, against a bar of 0.35 and 1.76 for predicting no change", "least_change_taken_as_resolved": "0.95 eV"}, "conduction offset": {"bar": "missed, with a mean error in a change of 0.70 eV, against a bar of 0.35 and 1.42 for predicting no change", "least_change_taken_as_resolved": "0.95 eV"}}}, "known_limit": "Our DFT code often warns that a k-mesh, which is shifted off Γ, lacks the crystal's symmetry. For 107 bulk crystals with that warning, the HSE06 gaps were within 0.1 eV of VASP's. Its effect on the slabs is untested.", "warnings": ["Nothing tests how far the two crystals would react in time, or whether this interface could be grown. Other faces, endings or oxygen contents can give very different values."], "caution": "Some of these results are doubtful; see the notes after them.", "substrate": {"formula": "InAs", "space_group": "F-43m", "lattice_lengths_A": [6.088, 6.088, 6.088], "face": "(110)", "cells_in_the_ending": 1, "outer_planes_before_relaxing": "InAs, InAs at 2.2 Å", "on_the_relaxed_bare_face": "each element's outermost atom lies at a depth of 0.0 Å for As and 0.7 Å for In", "hse06_gap_eV": 0.29, "r2scan_rvv10_gap_without_spin_orbit_coupling_eV": 0.12, "spin_orbit_coupling_included": true, "bare_ionisation_energy_eV": 5.13, "bare_electron_affinity_eV": 4.84}, "film": {"formula": "Si3N4", "space_group": "P6_3/m", "lattice_lengths_A": [7.597, 7.597, 2.903], "face": "(11-20)", "cells_in_the_ending": 1, "outer_planes_before_relaxing": "N, Si₂N at 1.0 Å, N at 1.4 Å, SiN₂ at 2.4 Å (the cut goes through a plane of Si₂N₂, and leaves it partly filled, with N)", "on_the_relaxed_bare_face": "each element's outermost atom lies at a depth of 0.0 Å for N and 0.5 Å for Si", "note": "The lattice lengths are the unstrained crystal's, and the bare levels the strained film's.", "hse06_gap_eV": 5.79, "r2scan_rvv10_gap_without_spin_orbit_coupling_eV": 4.97, "spin_orbit_coupling_included": false, "bare_ionisation_energy_eV": 9.73, "bare_electron_affinity_eV": 3.94}, "fit": "2 cells of Si₃N₄(11-20) on 3 of InAs(110), with [0001] along [001], in 78.6 Å² and 206 atoms; the film is strained by +4.9% and −1.9% in the plane and −0.5% along its normal", "values": {"valence_offset_eV": -2.57, "conduction_offset_eV": 2.93, "work_of_separation_J_per_m2": 1.37, "shortest_distance_across_A": 2.16, "interface_dipole_eV": 2.03, "alignment": "straddling (type I), with the lower conduction edge in InAs and the higher valence edge in InAs"}, "standard_errors": {}, "definitions": {"valence_offset_eV": "The film's valence edge less the substrate's.", "conduction_offset_eV": "The film's conduction edge less the substrate's.", "work_of_separation_J_per_m2": "The energy to part the interface into two relaxed slabs, with the film still strained.", "shortest_distance_across_A": "The shortest distance between an atom of the substrate and one of the film.", "interface_dipole_eV": "How far joining raises the film's levels against the substrate's, from where a common vacuum level puts them."}, "search": ["the learned potential PET-MAD, with D3's dispersion, relaxed 32 placings of 2 pairs of endings, and has a work of separation of 1.30 J/m² for this one", "InAs ends, before relaxing and in one cell of its face, in InAs, InAs at 2.2 Å", "Si₃N₄ ends, before relaxing and in one cell of its face, in N, Si₂N at 1.0 Å, N at 1.4 Å, SiN₂ at 2.4 Å (the cut goes through a plane of Si₂N₂, and leaves it partly filled, with N)"], "other_endings": ["in the same DFT with Si₃N₄ ending in Si₂N, N at 1.1 Å, N at 1.4 Å, SiN₂ at 2.3 Å (the cut goes through a plane of Si₂N₂, and leaves it partly filled, with Si₂N), which ranks 1.01 J/m² behind: valence offset −0.14 eV, conduction offset +5.36 eV, dipole +1.67 eV and work of separation 0.89 J/m², with a bare ionisation energy of 6.94 eV for Si₃N₄ and Si–As nearest across (its joined cell's furthest atom, of Si, moved 1.14 Å; less sure, for a field in a slab, charge in r²SCAN's own bands and states deep in a bare slab's gap)"], "bonding": "shortest distance across 2.16 Å (N–In, the film's atom first); contacts within 1.17 times their covalent radii and 0.7 Å of both atoms' shortest: N–In 3.8 per nm² at 2.16–2.39 Å, Si–As 1.3 per nm² at 2.35 Å, Si–In 1.3 per nm² at 2.80 Å", "structure": {"cell_A": [[0.0, 6.088, 0.0], [-12.914, 0.0, 0.0], [0.0, 0.0, 56.0]], "symbols": "In As In As In As In As In As In As In As In As In As In As In As In As In As In As In As In As In As In As In As In As In As In As In As In As In As In As In As In As In As In As In As In As In As N Si N Si N Si N N Si N N Si N Si Si N Si N N Si N N Si N N Si N Si Si N Si N N Si N N Si N N Si N Si Si N Si N N Si N N Si N N Si N Si Si N Si N N Si N N Si N Si N Si N N Si N Si N Si N N Si N N Si N Si Si N Si N N Si N N Si N N Si N Si Si N Si N N Si N N Si N N Si N Si Si N Si N N Si N N Si N N Si N Si Si N Si N N Si N N Si N Si N Si N", "substrate_atoms": 66, "positions_from_the_learned_potential_A": [[-8.61, 0.43, 7.57], [-6.45, 1.72, 6.84], [-6.45, 3.03, 9.15], [-8.6, 4.55, 9.27], [-8.61, 0.02, 11.42], [-6.45, 1.55, 11.36], [-6.46, 3.04, 13.54], [-8.61, 4.57, 13.54], [-4.3, 6.09, 15.69], [-6.46, 1.52, 15.69], [-6.46, 3.04, 17.84], [-4.3, 4.57, 17.84], [-8.61, 0.0, 20.0], [-6.46, 1.52, 20.0], [-6.46, 3.04, 22.15], [-8.61, 4.57, 22.15], [-8.6, 6.05, 24.36], [-6.5, 1.56, 24.33], [-6.5, 2.91, 26.59], [-8.61, 4.58, 26.57], [-8.45, 0.11, 28.68], [-6.6, 1.99, 29.03], [-4.3, 0.43, 7.57], [-2.15, 1.72, 6.84], [-2.14, 3.03, 9.15], [-4.3, 4.55, 9.27], [-4.3, 0.02, 11.42], [-2.15, 1.55, 11.36], [-2.15, 3.04, 13.54], [-4.3, 4.57, 13.54], [-0.0, 6.09, 15.69], [-2.15, 1.52, 15.69], [-2.15, 3.04, 17.84], [-0.0, 4.57, 17.84], [-4.3, 0.0, 20.0], [-2.15, 1.52, 20.0], [-2.15, 3.04, 22.15], [-4.3, 4.57, 22.15], [-4.32, 0.05, 24.32], [-2.25, 1.67, 24.41], [-2.42, 3.76, 27.1], [-4.69, 4.86, 26.69], [-5.0, 6.08, 29.13], [-2.37, 1.17, 27.4], [-12.91, 0.43, 7.57], [-10.76, 1.72, 6.84], [-10.75, 3.03, 9.15], [-12.91, 4.55, 9.27], [-12.91, 0.02, 11.42], [-10.76, 1.55, 11.36], [-10.76, 3.04, 13.54], [0.0, 4.57, 13.54], [-8.61, 6.09, 15.69], [-10.76, 1.52, 15.69], [-10.76, 3.04, 17.84], [-8.61, 4.57, 17.84], [0.0, 0.0, 20.0], [-10.76, 1.52, 20.0], [-10.76, 3.04, 22.15], [0.0, 4.57, 22.15], [-0.15, 0.2, 24.05], [-10.75, 1.51, 24.32], [-10.78, 3.15, 26.41], [-0.16, 4.28, 25.86], [-12.8, 0.28, 27.29], [-10.81, 1.41, 28.44], [-11.38, 5.67, 49.16], [-11.7, 4.15, 48.64], [-0.64, 4.15, 48.24], [-1.27, 5.67, 47.75], [-4.86, 4.15, 47.73], [-4.49, 5.67, 47.18], [-2.68, 5.67, 46.87], [-11.25, 4.15, 46.82], [-9.88, 4.15, 45.92], [-9.06, 5.67, 45.71], [-4.94, 5.67, 45.4], [-12.39, 4.15, 45.58], [-0.37, 5.67, 45.58], [-2.16, 5.67, 45.26], [-5.35, 4.15, 44.67], [-7.1, 4.15, 44.43], [-7.93, 5.67, 44.36], [-2.37, 4.15, 44.41], [-11.16, 4.15, 44.19], [-10.75, 5.67, 43.24], [-9.06, 5.67, 43.03], [-4.74, 4.15, 43.04], [-3.04, 4.15, 42.83], [-2.56, 5.67, 42.05], [-11.46, 5.67, 41.66], [-5.77, 4.15, 41.66], [-6.67, 5.67, 41.64], [-8.39, 5.67, 41.45], [-11.87, 4.15, 40.85], [-0.68, 4.15, 40.66], [-1.57, 5.67, 40.63], [-8.8, 4.14, 40.64], [-4.79, 4.15, 40.24], [-4.31, 5.67, 39.47], [-2.61, 5.67, 39.25], [-11.2, 4.15, 39.26], [-9.49, 4.15, 39.05], [-9.02, 5.67, 38.27], [-5.0, 5.67, 37.88], [-12.23, 4.15, 37.88], [-0.21, 5.67, 37.86], [-1.93, 5.67, 37.67], [-5.42, 4.15, 37.07], [-7.13, 4.15, 36.88], [-8.03, 5.67, 36.85], [-2.34, 4.14, 36.86], [-11.24, 4.15, 36.46], [-10.77, 5.67, 35.69], [-9.07, 5.67, 35.49], [-4.76, 4.18, 35.46], [-3.06, 4.18, 35.28], [-2.49, 5.64, 34.5], [-11.47, 5.66, 34.11], [-5.83, 4.17, 34.1], [-6.7, 5.68, 34.06], [-8.44, 5.67, 33.88], [-11.68, 4.15, 33.29], [-0.55, 4.18, 32.8], [-1.56, 5.71, 33.04], [-8.86, 4.16, 33.1], [-4.77, 4.18, 32.7], [-4.33, 5.7, 31.79], [-2.59, 5.69, 31.7], [-11.15, 4.17, 31.68], [-9.38, 4.13, 31.39], [-8.95, 5.68, 30.74], [-12.63, 4.17, 30.94], [-0.2, 5.69, 30.24], [-1.97, 5.67, 30.07], [-2.42, 4.17, 29.36], [-11.38, 2.63, 49.16], [-11.7, 1.11, 48.64], [-0.64, 1.11, 48.24], [-1.27, 2.63, 47.75], [-4.86, 1.11, 47.73], [-4.49, 2.63, 47.18], [-2.68, 2.63, 46.87], [-11.25, 1.11, 46.82], [-9.88, 1.1, 45.92], [-9.06, 2.63, 45.71], [-4.94, 2.63, 45.4], [-12.39, 1.11, 45.58], [-0.37, 2.63, 45.58], [-2.16, 2.63, 45.26], [-5.35, 1.1, 44.67], [-7.1, 1.1, 44.43], [-7.93, 2.62, 44.36], [-2.37, 1.11, 44.41], [-11.16, 1.11, 44.19], [-10.75, 2.63, 43.24], [-9.06, 2.63, 43.03], [-4.74, 1.11, 43.04], [-3.04, 1.11, 42.83], [-2.56, 2.63, 42.05], [-11.46, 2.63, 41.66], [-5.77, 1.1, 41.66], [-6.67, 2.62, 41.64], [-8.39, 2.62, 41.45], [-11.87, 1.11, 40.85], [-0.68, 1.11, 40.66], [-1.57, 2.63, 40.63], [-8.8, 1.1, 40.64], [-4.79, 1.1, 40.24], [-4.31, 2.63, 39.47], [-2.61, 2.63, 39.25], [-11.2, 1.11, 39.26], [-9.49, 1.11, 39.05], [-9.02, 2.63, 38.27], [-5.0, 2.63, 37.88], [-12.23, 1.1, 37.88], [-0.21, 2.62, 37.86], [-1.93, 2.62, 37.67], [-5.42, 1.11, 37.07], [-7.13, 1.11, 36.88], [-8.03, 2.63, 36.85], [-2.34, 1.1, 36.86], [-11.24, 1.1, 36.46], [-10.77, 2.63, 35.69], [-9.07, 2.63, 35.48], [-4.72, 1.09, 35.47], [-3.03, 1.06, 35.27], [-2.71, 2.65, 34.29], [-11.47, 2.62, 34.11], [-5.83, 1.11, 34.12], [-6.69, 2.64, 34.09], [-8.42, 2.64, 33.87], [-11.8, 1.09, 33.28], [-0.63, 1.11, 33.12], [-1.45, 2.61, 32.99], [-8.84, 1.11, 33.13], [-4.79, 1.12, 32.73], [-3.99, 2.64, 32.62], [-2.59, 2.63, 31.71], [-11.17, 1.11, 31.71], [-9.39, 1.14, 31.46], [-9.0, 2.62, 30.77], [-12.18, 1.19, 30.34], [-0.31, 2.65, 30.34], [-2.06, 2.66, 30.06], [-2.54, 1.11, 29.41]], "relaxed_positions_A": [[-8.61, 0.43, 7.57], [-6.45, 1.72, 6.84], [-6.45, 3.03, 9.15], [-8.6, 4.55, 9.27], [-8.61, 0.02, 11.42], [-6.45, 1.55, 11.36], [-6.46, 3.04, 13.54], [-8.61, 4.57, 13.54], [-4.3, 6.09, 15.69], [-6.46, 1.52, 15.69], [-6.46, 3.04, 17.84], [-4.3, 4.57, 17.84], [-8.61, 0.0, 20.0], [-6.46, 1.52, 20.0], [-6.46, 3.04, 22.15], [-8.61, 4.57, 22.15], [-8.61, 6.08, 24.36], [-6.49, 1.59, 24.34], [-6.4, 2.93, 26.63], [-8.5, 4.63, 26.6], [-8.41, 0.12, 28.76], [-6.62, 2.07, 29.08], [-4.3, 0.43, 7.57], [-2.15, 1.72, 6.84], [-2.14, 3.03, 9.15], [-4.3, 4.55, 9.27], [-4.3, 0.02, 11.42], [-2.15, 1.55, 11.36], [-2.15, 3.04, 13.54], [-4.3, 4.57, 13.54], [0.0, 6.09, 15.69], [-2.15, 1.52, 15.69], [-2.15, 3.04, 17.84], [0.0, 4.57, 17.84], [-4.3, 0.0, 20.0], [-2.15, 1.52, 20.0], [-2.15, 3.04, 22.15], [-4.3, 4.57, 22.15], [-4.41, -0.02, 24.31], [-2.21, 1.44, 24.27], [-2.39, 3.92, 27.18], [-4.68, 4.94, 26.7], [-4.74, 6.39, 29.05], [-2.35, 1.38, 26.74], [-12.91, 0.43, 7.57], [-10.76, 1.72, 6.84], [-10.75, 3.03, 9.15], [-12.91, 4.55, 9.27], [-12.91, 0.02, 11.42], [-10.76, 1.55, 11.36], [-10.76, 3.04, 13.54], [0.0, 4.57, 13.54], [-8.61, 6.09, 15.69], [-10.76, 1.52, 15.69], [-10.76, 3.04, 17.84], [-8.61, 4.57, 17.84], [0.0, 0.0, 20.0], [-10.76, 1.52, 20.0], [-10.76, 3.04, 22.15], [0.0, 4.57, 22.15], [0.05, 0.15, 24.07], [-10.7, 1.62, 24.4], [-10.72, 3.28, 26.57], [-0.11, 4.34, 25.95], [-12.86, 0.49, 27.2], [-10.83, 1.39, 28.47], [-11.36, 5.68, 49.21], [-11.68, 4.16, 48.68], [-0.62, 4.16, 48.28], [-1.25, 5.68, 47.8], [-4.84, 4.16, 47.78], [-4.47, 5.68, 47.23], [-2.66, 5.68, 46.91], [-11.23, 4.16, 46.86], [-9.86, 4.16, 45.97], [-9.04, 5.68, 45.76], [-4.92, 5.68, 45.45], [-12.37, 4.16, 45.62], [-0.35, 5.68, 45.63], [-2.14, 5.68, 45.31], [-5.33, 4.16, 44.71], [-7.08, 4.16, 44.48], [-7.91, 5.68, 44.4], [-2.35, 4.16, 44.46], [-11.14, 4.16, 44.24], [-10.73, 5.68, 43.29], [-9.04, 5.68, 43.08], [-4.72, 4.16, 43.09], [-3.02, 4.16, 42.87], [-2.54, 5.68, 42.1], [-11.44, 5.68, 41.7], [-5.75, 4.16, 41.7], [-6.65, 5.68, 41.68], [-8.37, 5.68, 41.49], [-11.85, 4.16, 40.89], [-0.66, 4.16, 40.71], [-1.55, 5.68, 40.68], [-8.78, 4.16, 40.68], [-4.77, 4.16, 40.29], [-4.3, 5.68, 39.51], [-2.59, 5.68, 39.3], [-11.18, 4.16, 39.31], [-9.47, 4.16, 39.09], [-9.0, 5.68, 38.32], [-4.98, 5.68, 37.92], [-12.21, 4.16, 37.92], [-0.2, 5.68, 37.9], [-1.91, 5.68, 37.71], [-5.4, 4.16, 37.11], [-7.11, 4.16, 36.93], [-8.01, 5.68, 36.9], [-2.32, 4.16, 36.9], [-11.22, 4.16, 36.51], [-10.75, 5.68, 35.73], [-9.05, 5.68, 35.54], [-4.72, 4.16, 35.51], [-3.02, 4.17, 35.31], [-2.48, 5.66, 34.54], [-11.48, 5.68, 34.17], [-5.81, 4.17, 34.15], [-6.68, 5.68, 34.14], [-8.41, 5.68, 33.93], [-11.72, 4.16, 33.34], [-0.57, 4.16, 32.85], [-1.58, 5.7, 33.06], [-8.85, 4.18, 33.16], [-4.84, 4.16, 32.69], [-4.36, 5.68, 31.73], [-2.63, 5.65, 31.73], [-11.16, 4.18, 31.74], [-9.38, 4.14, 31.44], [-8.96, 5.7, 30.79], [-12.64, 4.17, 30.97], [-0.22, 5.71, 30.3], [-1.98, 5.68, 30.09], [-2.37, 4.15, 29.37], [-11.36, 2.64, 49.21], [-11.68, 1.12, 48.68], [-0.62, 1.12, 48.28], [-1.25, 2.64, 47.8], [-4.84, 1.12, 47.78], [-4.47, 2.64, 47.23], [-2.66, 2.64, 46.91], [-11.23, 1.12, 46.86], [-9.86, 1.11, 45.97], [-9.04, 2.64, 45.76], [-4.92, 2.64, 45.45], [-12.37, 1.12, 45.62], [-0.35, 2.64, 45.63], [-2.14, 2.64, 45.31], [-5.33, 1.11, 44.71], [-7.08, 1.11, 44.48], [-7.91, 2.64, 44.4], [-2.35, 1.12, 44.46], [-11.14, 1.12, 44.24], [-10.73, 2.64, 43.29], [-9.04, 2.64, 43.08], [-4.72, 1.12, 43.09], [-3.02, 1.12, 42.87], [-2.54, 2.64, 42.1], [-11.44, 2.64, 41.7], [-5.75, 1.11, 41.7], [-6.65, 2.63, 41.68], [-8.37, 2.63, 41.49], [-11.85, 1.12, 40.89], [-0.66, 1.12, 40.71], [-1.55, 2.64, 40.68], [-8.78, 1.11, 40.68], [-4.77, 1.11, 40.29], [-4.3, 2.64, 39.51], [-2.59, 2.64, 39.3], [-11.18, 1.12, 39.31], [-9.47, 1.12, 39.09], [-9.0, 2.64, 38.32], [-4.98, 2.64, 37.92], [-12.21, 1.11, 37.92], [-0.2, 2.63, 37.9], [-1.91, 2.63, 37.71], [-5.4, 1.12, 37.11], [-7.11, 1.12, 36.93], [-8.01, 2.64, 36.9], [-2.32, 1.11, 36.9], [-11.22, 1.11, 36.51], [-10.75, 2.64, 35.73], [-9.05, 2.64, 35.53], [-4.71, 1.11, 35.51], [-3.0, 1.1, 35.3], [-2.57, 2.66, 34.45], [-11.48, 2.64, 34.17], [-5.81, 1.11, 34.16], [-6.68, 2.64, 34.15], [-8.41, 2.65, 33.91], [-11.84, 1.11, 33.31], [-0.66, 1.11, 33.12], [-1.52, 2.61, 33.03], [-8.84, 1.11, 33.19], [-4.81, 1.11, 32.72], [-4.17, 2.64, 32.35], [-2.63, 2.63, 31.72], [-11.18, 1.1, 31.76], [-9.4, 1.15, 31.51], [-8.99, 2.63, 30.84], [-12.18, 1.18, 30.38], [-0.29, 2.63, 30.39], [-2.04, 2.6, 30.06], [-2.51, 1.07, 29.4]], "largest_force_eV_per_A": 0.135}, "notes_on_the_results": {"warnings": ["r²SCAN all but closes InAs's gap, so its edges are less sure.", "Alone, the slab of Si₃N₄ carries a field, by which its bare levels were moved 0.16 eV.", "Alone, the slab of Si₃N₄ has states deep in its gap, as a face that isn't fully reconstructed does. Its bare levels, the dipole and the work may therefore be far from a real surface's, and so may the line-up where the crystals hardly bond.", "The joined cell has rearranged, moving an atom of As in InAs by 1.9 Å, and another search could end elsewhere."]}, "run_times": ["structure search with the learned potential PET-MAD and D3 (206 atoms): 989 s on 16 vCPUs (AMD EPYC).", "r²SCAN+rVV10 potentials and edges of a bulk crystal in our DFT code, 2 runs (2 to 14 atoms): 4 to 7 s each on 16 vCPUs (AMD EPYC).", "HSE06 band edges of a bulk crystal in our DFT code, 2 runs (2 to 14 atoms): 6 to 12 s each on 16 vCPUs (AMD EPYC).", "r²SCAN+rVV10 relaxation of a slab in our DFT code, 5 runs (66 to 206 atoms): 69 to 2,143 s each on 16 vCPUs (AMD EPYC, Intel Xeon).", "r²SCAN+rVV10 single point of a slab in our DFT code, 5 runs (66 to 206 atoms): 53 to 586 s each on 16 vCPUs (AMD EPYC, Intel Xeon)."]}